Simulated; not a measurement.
{"material": "P4/nmm LaOF(100) on P2₁/c Ba₃As₁₄(010)", "family": "junctions of semiconductors and insulators", "design": {"substrate": "Ba3As14", "film": "LaOF", "fit": 1}, "method": "One abrupt interface between two stoichiometric slabs in vacuum, at 0 K, with the film strained to the substrate. Indices are on the axes of each space group's standard setting. Each crystal was relaxed beforehand in r²SCAN+rVV10 in VASP. The learned potential PET-MAD ranked its faces and endings, and with D3 chose the arrangement, and but for magnetic metals and some other magnets set the film's thinning and inner displacements and each slab's far face, which DFT holds as they are. r²SCAN+rVV10 in our DFT code (PAW, 480 eV, dipole correction) relaxed up to 6 Å on each side of the interface, and the same atoms of each slab alone, for up to three pairs of endings. The values are those of the pair with the highest work of separation less the cost of its two cuts, which is the potential's less what the bare slabs gain in DFT. Band edges are those of the unstrained bulk crystals in HSE06, plus any spin–orbit shift from r²SCAN in VASP, lined up by the atoms' potentials in each slab's middle, and followed to the interface along any field there.", "check_against_measurements": {"summary": "The valence offsets were compared with published measurements on 103 pairs, whatever face was measured, and the conduction offsets on 40, many of them derived from measured gaps. They were 0.91 and 0.93 eV off (root mean square). Half of the valence offsets were within 0.38 eV, but 19 missed by over 1 eV, and the worst by 3.9 eV. Sorted afterwards, those with a face that is said to be made neutral by a partly filled plane, or with a warning of a field, did no better than predicting no change, and those with a gap of over 6 eV were about 1.2 eV off. The work and the dipole are unchecked. About a fifth of the library was added after this comparison: most of its magnets, ordered alloys and semimetals, every crystal of over 24 atoms, and those with Pr, Nd or a noble gas.", "properties": {"valence offset": {"bar": "missed, with a mean error in a change of 0.92 eV, against a bar of 0.35 and 1.76 for predicting no change", "least_change_taken_as_resolved": "0.95 eV"}, "conduction offset": {"bar": "missed, with a mean error in a change of 0.70 eV, against a bar of 0.35 and 1.42 for predicting no change", "least_change_taken_as_resolved": "0.95 eV"}}}, "warnings": ["Only those faces of Ba₃As₁₄ that have small cells were tried, so it may have one of lower energy.", "Nothing tests how far the two crystals would react in time, or whether this interface could be grown. Other faces, endings or oxygen contents can give very different values."], "caution": "Some of these results are doubtful; see the notes after them.", "substrate": {"formula": "Ba3As14", "space_group": "P2_1/c", "lattice_lengths_A": [6.878, 13.681, 12.175], "face": "(010)", "cells_in_the_ending": 1, "outer_planes_before_relaxing": "As, As at 0.8 Å, As at 1.3 Å, BaAs at 1.8 Å (the cut goes through a plane of As₂, and leaves it partly filled, with As)", "on_the_relaxed_bare_face": "each element's outermost atom lies at a depth of 0.0 Å for As and 2.1 Å for Ba", "hse06_gap_eV": 1.76, "r2scan_rvv10_gap_without_spin_orbit_coupling_eV": 1.4, "spin_orbit_coupling_included": true, "bare_ionisation_energy_eV": 5.55, "bare_electron_affinity_eV": 3.79}, "film": {"formula": "LaOF", "space_group": "P4/nmm", "lattice_lengths_A": [4.059, 4.059, 5.797], "face": "(100)", "cells_in_the_ending": 1, "outer_planes_before_relaxing": "LaOF, LaOF at 2.0 Å", "on_the_relaxed_bare_face": "each element's outermost atom lies at a depth of 0.0 Å for O, 0.0 Å for F and 0.1 Å for La", "note": "The lattice lengths are the unstrained crystal's, and the bare levels the strained film's.", "hse06_gap_eV": 6.39, "r2scan_rvv10_gap_without_spin_orbit_coupling_eV": 5.02, "spin_orbit_coupling_included": true, "bare_ionisation_energy_eV": 5.77, "bare_electron_affinity_eV": -0.62}, "fit": "3 cells of LaOF(100) on 1 of Ba₃As₁₄(010), with [011] along [100], in 69.2 Å² and 149 atoms; the film is strained by +0.9% and −2.8% in the plane and +1.0% along its normal", "values": {"valence_offset_eV": -2.14, "conduction_offset_eV": 2.5, "work_of_separation_J_per_m2": 0.57, "shortest_distance_across_A": 2.45, "interface_dipole_eV": -1.91, "alignment": "straddling (type I), with the lower conduction edge in Ba₃As₁₄ and the higher valence edge in Ba₃As₁₄"}, "standard_errors": {}, "definitions": {"valence_offset_eV": "The film's valence edge less the substrate's.", "conduction_offset_eV": "The film's conduction edge less the substrate's.", "work_of_separation_J_per_m2": "The energy to part the interface into two relaxed slabs, with the film still strained.", "shortest_distance_across_A": "The shortest distance between an atom of the substrate and one of the film.", "interface_dipole_eV": "How far joining raises the film's levels against the substrate's, from where a common vacuum level puts them."}, "search": ["the learned potential PET-MAD, with D3's dispersion, relaxed 32 placings, and has a work of separation of 0.58 J/m² for this one", "Ba₃As₁₄ ends, before relaxing and in one cell of its face, in As, As at 0.8 Å, As at 1.3 Å, BaAs at 1.8 Å (the cut goes through a plane of As₂, and leaves it partly filled, with As)", "LaOF ends, before relaxing and in one cell of its face, in LaOF, LaOF at 2.0 Å"], "other_endings": [], "bonding": "shortest distance across 2.45 Å (O–Ba, the film's atom first); contacts within 1.17 times their covalent radii and 0.7 Å of both atoms' shortest: O–Ba 1.4 per nm² at 2.45 Å, F–Ba 1.4 per nm² at 2.58 Å, La–As 4.3 per nm² at 3.23–3.37 Å", "structure": {"cell_A": [[6.878, 0.0, 0.0], [-0.032, 10.067, 0.0], [0.0, 0.0, 60.48]], "symbols": "As As As Ba As As As As Ba As As As As Ba As As As As As As Ba As As As As Ba As As As As Ba As As As As As As Ba As As As As Ba As As As As Ba As As As As As As Ba As As As As Ba As As As As Ba As As As La O F La O F La O F La O F La O F La O F La O F La O F La O F La O F La O F La O F La O F La O F La O F La O F La O F La O F La O F La O F La O F La O F La O F La O F La O F La O F La O F", "substrate_atoms": 68, "positions_from_the_learned_potential_A": [[1.08, 8.62, 7.15], [2.75, 7.13, 8.09], [1.45, 5.11, 8.53], [1.79, 0.87, 9.3], [6.26, 8.39, 8.77], [6.52, 6.11, 9.69], [2.9, 8.13, 10.34], [6.08, 1.9, 11.04], [3.47, 5.04, 11.17], [0.6, 8.01, 10.99], [3.86, 1.78, 11.88], [0.4, 3.76, 12.17], [0.67, 1.39, 13.02], [4.74, 8.78, 13.2], [5.68, 4.77, 13.62], [4.28, 2.82, 14.06], [2.55, 6.35, 14.1], [6.0, 1.32, 14.87], [0.82, 7.85, 14.92], [2.22, 9.81, 15.35], [1.32, 3.75, 15.77], [4.09, 6.43, 15.95], [3.8, 8.79, 16.83], [0.43, 6.8, 17.09], [4.18, 3.16, 17.86], [0.0, 0.0, 17.91], [2.67, 6.9, 17.96], [6.42, 3.27, 18.72], [3.05, 1.28, 18.98], [2.75, 3.64, 19.86], [5.53, 6.32, 20.04], [4.63, 0.26, 20.46], [6.02, 2.22, 20.9], [0.84, 8.75, 20.94], [4.3, 3.71, 21.71], [2.57, 7.25, 21.76], [1.17, 5.29, 22.19], [2.1, 1.28, 22.61], [6.18, 8.67, 22.79], [6.47, 6.31, 23.67], [2.96, 8.3, 23.93], [6.12, 1.87, 24.7], [3.42, 5.03, 24.75], [0.73, 8.2, 24.8], [3.88, 1.77, 25.56], [0.37, 3.76, 25.82], [0.67, 1.39, 26.7], [4.74, 8.78, 26.88], [5.68, 4.77, 27.3], [4.28, 2.82, 27.74], [2.55, 6.35, 27.78], [6.0, 1.32, 28.55], [0.82, 7.85, 28.6], [2.22, 9.81, 29.03], [1.23, 3.81, 29.4], [4.1, 6.4, 29.62], [3.8, 8.77, 30.48], [0.45, 6.83, 30.81], [3.85, 3.05, 31.54], [6.8, 10.05, 31.42], [2.71, 6.87, 31.64], [6.13, 3.23, 32.18], [2.9, 1.14, 32.84], [2.6, 3.49, 33.64], [6.84, 5.73, 34.53], [4.75, 0.21, 34.01], [5.98, 2.26, 34.38], [4.25, 3.64, 35.32], [5.6, 9.4, 53.25], [3.51, 8.38, 53.33], [5.75, 6.81, 53.24], [0.15, 5.8, 51.37], [4.64, 0.04, 51.32], [-0.02, 8.44, 51.29], [5.57, 9.42, 49.22], [3.41, 8.45, 49.26], [5.74, 6.79, 49.25], [0.14, 5.81, 47.2], [4.61, 0.07, 47.2], [6.85, 8.44, 47.2], [5.57, 9.43, 45.15], [3.41, 8.46, 45.15], [5.74, 6.8, 45.15], [0.14, 5.81, 43.1], [4.61, 0.07, 43.1], [6.85, 8.44, 43.1], [5.55, 9.42, 41.06], [3.4, 8.44, 41.05], [5.77, 6.81, 41.06], [0.19, 5.8, 38.95], [4.56, 0.09, 39.03], [6.76, 8.4, 38.94], [5.5, 9.49, 37.05], [3.48, 8.34, 37.07], [5.78, 6.89, 36.58], [1.04, 2.69, 53.25], [5.82, 1.67, 53.33], [1.18, 0.1, 53.24], [2.44, 9.15, 51.37], [0.05, 3.4, 51.32], [2.3, 1.73, 51.29], [1.0, 2.71, 49.22], [5.72, 1.74, 49.26], [1.18, 0.08, 49.25], [2.42, 9.16, 47.2], [0.01, 3.43, 47.2], [2.28, 1.73, 47.2], [1.0, 2.72, 45.15], [5.72, 1.75, 45.15], [1.17, 0.09, 45.15], [2.42, 9.16, 43.1], [0.01, 3.43, 43.1], [2.28, 1.73, 43.1], [1.01, 2.73, 41.05], [5.73, 1.76, 41.04], [1.14, 0.05, 41.08], [2.38, 9.16, 38.95], [-0.0, 3.48, 38.99], [2.19, 1.59, 39.07], [1.04, 2.64, 37.1], [5.84, 1.72, 37.18], [1.12, 0.09, 37.02], [3.32, 6.05, 53.25], [1.23, 5.03, 53.33], [3.47, 3.45, 53.24], [4.75, 2.44, 51.37], [2.33, 6.75, 51.32], [4.58, 5.09, 51.29], [3.29, 6.07, 49.22], [1.13, 5.1, 49.26], [3.46, 3.44, 49.25], [4.73, 2.45, 47.2], [2.29, 6.79, 47.2], [4.57, 5.09, 47.2], [3.29, 6.08, 45.15], [1.13, 5.11, 45.15], [3.45, 3.44, 45.15], [4.73, 2.45, 43.1], [2.29, 6.79, 43.1], [4.57, 5.09, 43.1], [3.29, 6.07, 41.07], [1.12, 5.11, 41.04], [3.47, 3.46, 41.11], [4.7, 2.49, 39.01], [2.26, 6.77, 39.01], [4.71, 5.36, 38.99], [3.31, 6.09, 37.09], [1.15, 5.11, 36.59], [2.76, 3.93, 38.37]], "relaxed_positions_A": [[1.08, 8.62, 7.15], [2.75, 7.13, 8.09], [1.45, 5.11, 8.53], [1.79, 0.87, 9.3], [6.26, 8.39, 8.77], [6.52, 6.11, 9.69], [2.9, 8.13, 10.34], [6.08, 1.9, 11.04], [3.47, 5.04, 11.17], [0.6, 8.01, 10.99], [3.86, 1.78, 11.88], [0.4, 3.76, 12.17], [0.67, 1.39, 13.02], [4.74, 8.78, 13.2], [5.68, 4.77, 13.62], [4.28, 2.82, 14.06], [2.55, 6.35, 14.1], [6.0, 1.32, 14.87], [0.82, 7.85, 14.92], [2.22, 9.81, 15.35], [1.32, 3.75, 15.77], [4.09, 6.43, 15.95], [3.8, 8.79, 16.83], [0.43, 6.8, 17.09], [4.18, 3.16, 17.86], [0.0, 0.0, 17.91], [2.67, 6.9, 17.96], [6.42, 3.27, 18.72], [3.05, 1.28, 18.98], [2.75, 3.64, 19.86], [5.53, 6.32, 20.04], [4.63, 0.26, 20.46], [6.02, 2.22, 20.9], [0.84, 8.75, 20.94], [4.3, 3.71, 21.71], [2.57, 7.25, 21.76], [1.17, 5.29, 22.19], [2.1, 1.28, 22.61], [6.18, 8.67, 22.79], [6.47, 6.31, 23.67], [2.96, 8.3, 23.93], [6.12, 1.87, 24.7], [3.42, 5.03, 24.75], [0.73, 8.2, 24.8], [3.88, 1.77, 25.56], [0.37, 3.76, 25.82], [0.67, 1.39, 26.7], [4.74, 8.78, 26.88], [5.68, 4.77, 27.3], [4.28, 2.82, 27.74], [2.55, 6.35, 27.78], [6.0, 1.32, 28.55], [0.82, 7.85, 28.6], [2.22, 9.81, 29.03], [1.27, 3.79, 29.42], [4.08, 6.41, 29.64], [3.77, 8.77, 30.52], [0.42, 6.82, 30.79], [3.9, 3.01, 31.54], [6.8, 10.05, 31.43], [2.65, 6.88, 31.65], [6.18, 3.27, 32.19], [2.95, 1.11, 32.87], [2.67, 3.47, 33.64], [6.85, 5.77, 34.57], [4.8, 0.21, 34.06], [6.05, 2.25, 34.37], [4.29, 3.58, 35.35], [5.6, 9.43, 53.28], [3.5, 8.41, 53.36], [5.74, 6.84, 53.27], [0.15, 5.82, 51.4], [4.64, 0.07, 51.35], [-0.02, 8.47, 51.32], [5.56, 9.45, 49.25], [3.41, 8.48, 49.28], [5.74, 6.82, 49.28], [0.13, 5.83, 47.23], [4.6, 0.1, 47.23], [6.84, 8.47, 47.23], [5.56, 9.46, 45.18], [3.41, 8.49, 45.18], [5.73, 6.83, 45.18], [0.13, 5.83, 43.13], [4.6, 0.1, 43.13], [6.84, 8.47, 43.13], [5.56, 9.43, 41.09], [3.41, 8.46, 41.08], [5.77, 6.83, 41.08], [0.19, 5.82, 38.97], [4.57, 0.11, 39.06], [6.78, 8.42, 38.99], [5.53, 9.5, 37.1], [3.5, 8.35, 37.11], [5.8, 6.89, 36.65], [1.03, 2.72, 53.28], [5.82, 1.69, 53.36], [1.18, 0.12, 53.27], [2.43, 9.18, 51.4], [0.04, 3.42, 51.35], [2.29, 1.76, 51.32], [1.0, 2.73, 49.25], [5.72, 1.77, 49.28], [1.18, 0.11, 49.28], [2.41, 9.19, 47.23], [0.01, 3.45, 47.23], [2.28, 1.76, 47.23], [1.0, 2.75, 45.18], [5.72, 1.77, 45.18], [1.17, 0.11, 45.18], [2.41, 9.19, 43.13], [0.01, 3.45, 43.13], [2.28, 1.76, 43.13], [1.02, 2.75, 41.08], [5.73, 1.78, 41.07], [1.14, 0.08, 41.11], [2.38, 9.18, 38.99], [0.0, 3.5, 39.02], [2.19, 1.6, 39.1], [1.05, 2.65, 37.14], [5.84, 1.73, 37.2], [1.13, 0.1, 37.04], [3.31, 6.07, 53.28], [1.22, 5.05, 53.36], [3.46, 3.48, 53.27], [4.75, 2.47, 51.4], [2.33, 6.78, 51.35], [4.58, 5.11, 51.32], [3.28, 6.09, 49.25], [1.12, 5.12, 49.28], [3.46, 3.46, 49.28], [4.73, 2.48, 47.23], [2.29, 6.81, 47.23], [4.56, 5.11, 47.23], [3.28, 6.1, 45.18], [1.12, 5.13, 45.18], [3.45, 3.47, 45.18], [4.73, 2.48, 43.13], [2.29, 6.81, 43.13], [4.56, 5.11, 43.13], [3.3, 6.08, 41.1], [1.13, 5.13, 41.06], [3.47, 3.48, 41.14], [4.7, 2.51, 39.06], [2.27, 6.79, 39.03], [4.71, 5.37, 39.02], [3.33, 6.11, 37.13], [1.17, 5.12, 36.6], [2.79, 3.93, 38.37]], "largest_force_eV_per_A": 0.027}, "notes_on_the_results": {"warnings": ["Ba₃As₁₄'s bare levels, and so the dipole, are those of its partly filled plane, and may be far from a real surface's. So may the line-up, where the crystals hardly bond.", "The joined cell has rearranged, moving an atom of Ba in Ba₃As₁₄ by 1.7 Å and an atom of F in LaOF by 1.6 Å, and another search could end elsewhere."]}, "run_times": ["structure search with the learned potential PET-MAD and D3 (149 atoms): 358 s on 16 vCPUs (AMD EPYC).", "r²SCAN+rVV10 potentials and edges of a bulk crystal in our DFT code, 2 runs (6 to 34 atoms): 4 to 16 s each on 16 vCPUs (AMD EPYC).", "HSE06 band edges of a bulk crystal in our DFT code (34 atoms): 66 s on 60 vCPUs (Intel Xeon).", "HSE06 band edges of a bulk crystal in our DFT code (6 atoms): 8 s on 16 vCPUs (AMD EPYC).", "r²SCAN+rVV10 relaxation of a slab in our DFT code, 3 runs (68 to 149 atoms): 64 to 823 s each on 16 vCPUs (AMD EPYC, Intel Xeon).", "r²SCAN+rVV10 single point of a slab in our DFT code, 3 runs (68 to 149 atoms): 38 to 485 s each on 16 vCPUs (AMD EPYC, Intel Xeon)."]}